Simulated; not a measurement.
{"property": "how strain changes a point defect's energies", "host": "polar Hf0.5Zr0.5O2 with its cations ordered", "formula": "HfZrO4", "defect": "a vacancy of Hf", "symbol": "v_Hf", "method": "Plane-wave PAW DFT, in a supercell of 144 sites with one k-point away from Γ, Gaussian smearing of 0.01 eV and no symmetry, at 0 K and without vibrations, dispersion or spin–orbit coupling. Each charge starts from its own lowest site, structure and spin, which a search of many sites, rebonded shapes and random moves had found in r²SCAN and HSE06, without strain and with an older build. HSE06 relaxed the atoms to 0.005 eV/Å without strain, and to 0.01 at each strain of the series. DD-r²SCAN and r²SCAN each moved the atoms again, without strain. Each method has its own lattice and elastic constants, and its cutoff's middle is 510 eV in HSE06, 570 eV in DD-r²SCAN and 570 eV in r²SCAN. DD-r²SCAN is a dielectric-dependent global hybrid on r²SCAN, whose 20.5% of exact exchange is the inverse of r²SCAN's optical permittivity. Each relaxed cell was searched for lower electronic states. A strained one starts from the unstrained structure and magnetic order, so another form may come lower under strain. Dipoles come from the stress less the perfect supercell's, averaged over the defect's own symmetry. Charged formation energies have Kumagai and Oba's correction, with r²SCAN's static permittivity and its slope in the strain. Their dipoles take the band edge's own slope, in place of the program's estimated offset.", "known_error": "Against measurements, and as a share of their mean size, HSE06 missed the volumes of 12 dopants in Si, Ge, GaAs and diamond by 20% on average, the pressure shifts of 16 levels in Si, Ge, GaAs and InP by 19%, and the traceless dipoles of 6 defects in Si and diamond by 26%, with every clear sign right. Most of those levels' shifts are largely the band's own. No other host was checked, and so no oxide or nitride.", "definitions": "Strain and stress are positive in tension. The conventional cell's a lies along x and its b in the plane of x and y, and tensors are listed as xx, yy, zz, yz, xz and xy. The elastic dipole is minus the formation energy's slope in the strain, with the atoms' chemical potentials fixed. The relaxation volume is that energy's slope in the pressure, where 1 Å³ is 6.24 meV/GPa. It's the crystal's change of volume at a fixed number of sites. An atom's listed neighbours are only its nearest, and may leave out bonds that are over about a tenth longer. So these volumes and the series leave out the new site that a vacancy's atom may take elsewhere, which its formation volume and enthalpy would include. A charged defect's values depend on where its electrons go, and have the Fermi level tied to the valence band's top unless they name the conduction band. Where a strain splits either edge, dipoles and slopes take its mean, while the series takes the highest valence state and the lowest conduction one. Under biaxial strain the crystal is a film on the named plane with a free face, and under uniaxial stress a bar along the named direction with free sides, both by linear elasticity. The values hold only for the printed form and its copies under the host's symmetry. Any form on an unlike site or along an unlike bond wasn't strained, though it can lie close in energy and have slopes of the other sign.", "notes": ["By the search it can also take the charge -1 and 0, at which it wasn't strained."], "host_crystal": {"space_group": "Pc", "a_b_c_Å": {"HSE06": [5.256, 5.046, 5.072], "DD-r²SCAN": [5.242, 5.034, 5.059], "r²SCAN": [5.265, 5.051, 5.078]}, "β_in_HSE06_degrees": 90.2, "volume_per_atom_Å3": {"HSE06": 11.21, "DD-r²SCAN": 11.13, "r²SCAN": 11.25}, "bulk_modulus_GPa": {"HSE06": 215, "DD-r²SCAN": 227, "r²SCAN": 214}, "elastic_constants_in_HSE06_GPa": {"C11": 370, "C12": 141, "C13": 105, "C22": 415, "C23": 132, "C25": 3, "C33": 406, "C35": 3, "C44": 95, "C46": -2, "C55": 88, "C66": 130}, "band_gap_eV": {"HSE06": 5.63, "DD-r²SCAN": 6.36, "r²SCAN": 4.47}, "gap_under_pressure_meV_per_GPa": {"HSE06": 10.9, "DD-r²SCAN": 13.5, "r²SCAN": 13.0}, "dipole_to_add_per_unit_charge_for_the_conduction_band_in_HSE06_eV": [-0.3, 3.6, 4.3, 0.0, 0.6, 0.0]}, "states": [{"charge": -2, "net_spin_μB": 0, "structure_in_HSE06": {"point_group_within_0.1_Å": "1", "in_words": "One O lies between the sites, with 1 O at 1.45 Å and 1 Zr at 2.12 Å. A site of Hf, which in the perfect crystal has 7 neighbours at a mean 2.15 Å, is empty, with 6 O at 2.13 to 2.53 Å from its middle. A site of O, which in the perfect crystal has 3 neighbours at a mean 2.11 Å, is empty, with 1 Zr at 2.21 Å and 1 Hf at 2.29 Å from its middle. The host's other largest moves are O by 0.48 Å and O by 0.39 Å.", "nearest_atoms_Å": ["O 0.33 0.42 -0.32", "O 1.76 0.20 -0.37", "Zr 0.10 1.61 -2.05", "O -1.24 -2.08 1.84", "Hf -2.46 1.69 0.63", "O 1.51 -2.55 -0.86", "O 1.60 -2.50 1.90", "O -1.44 -2.21 -0.88", "O 0.81 -0.09 2.81"]}, "Bader_charges_and_volumes_in_HSE06": "O -0.65 e and 14.2 Å³; the perfect host's Hf +2.78 e and 9.7 Å³; the perfect host's O -1.38 e and 11.9 Å³; the perfect host's Zr +2.74 e and 9.8 Å³", "elastic_dipole_eV": {"HSE06": [-2.7, 10.7, 16.0, 3.4, -2.1, 0.3], "DD-r²SCAN": [-2.7, 10.5, 16.0, 3.6, -2.2, 0.2], "r²SCAN": [-2.9, 10.0, 15.3, 3.4, -2.3, 0.2]}, "relaxation_volume_Å3": {"HSE06": 5.6, "DD-r²SCAN": 5.5, "r²SCAN": 5.4}, "relaxation_volume_with_the_Fermi_level_at_the_conduction_band_Å3": {"HSE06": 2.1, "DD-r²SCAN": 1.2, "r²SCAN": 1.2}, "slopes_of_the_formation_energy": {"meV_per_%_of_biaxial_strain": {"(0 0 1)": {"HSE06": 13, "DD-r²SCAN": 18, "r²SCAN": 22}}, "meV_per_%_of_strain_under_uniaxial_stress": {"[1 0 0]": {"HSE06": 84, "DD-r²SCAN": 87, "r²SCAN": 87}}}}, {"charge": -4, "net_spin_μB": 0, "structure_in_HSE06": {"point_group_within_0.1_Å": "1", "in_words": "A site of Hf, which in the perfect crystal has 7 neighbours at a mean 2.15 Å, is empty, with 7 O at 2.19 to 2.52 Å from its middle. The host's other largest moves are O by 0.47 Å.", "nearest_atoms_Å": ["O -0.99 1.79 -0.78", "O -1.54 -1.04 1.33", "O 1.80 1.14 -0.87", "O 1.31 -1.47 1.38", "O 1.24 -1.55 -1.36", "O -1.74 -1.17 -1.38", "O 0.51 0.96 2.29"]}, "elastic_dipole_eV": {"HSE06": [5.6, 20.4, 19.9, 0.0, -0.5, -0.2], "DD-r²SCAN": [6.3, 20.7, 20.3, 0.4, -0.7, -0.4], "r²SCAN": [5.4, 19.1, 19.4, 0.3, -0.7, -0.3]}, "relaxation_volume_Å3": {"HSE06": 10.9, "DD-r²SCAN": 10.9, "r²SCAN": 10.7}, "relaxation_volume_with_the_Fermi_level_at_the_conduction_band_Å3": {"HSE06": 3.9, "DD-r²SCAN": 2.2, "r²SCAN": 2.3}, "slopes_of_the_formation_energy": {"meV_per_%_of_biaxial_strain": {"(0 0 1)": {"HSE06": -144, "DD-r²SCAN": -148, "r²SCAN": -128}}, "meV_per_%_of_strain_under_uniaxial_stress": {"[1 0 0]": {"HSE06": 35, "DD-r²SCAN": 36, "r²SCAN": 37}}}}], "levels": [{"transition": "(-2/-4)", "above_the_valence_band_eV": {"HSE06": 1.96, "DD-r²SCAN": 2.23, "r²SCAN": 1.08}, "growth_of_its_distance_from_the_valence_band_meV_per_GPa": {"HSE06": 17, "DD-r²SCAN": 17, "r²SCAN": 16}, "growth_of_its_distance_from_the_conduction_band_meV_per_GPa": {"HSE06": -6, "DD-r²SCAN": -3, "r²SCAN": -3}}], "agreement_of_the_methods": "Each of the defect's volumes and slopes has 3 methods. Of the 10 that aren't close to zero, they agree on every sign, and their range is a median 9% of the largest size. They agree on the order of the charges' volumes.", "series_in_HSE06": {"hydrostatic_pressure": {"volume_change_%": [-1.5, 0.0, 1.5], "pressure_GPa": [3.38, 0.0, -3.06], "band_gap_eV": [5.668, 5.627, 5.598], "charge_-2": {"change_in_formation_energy_meV": [103, 0, -115], "mean_distance_from_an_empty_site_of_Hf_to_its_neighbours_less_any_that_has_left_its_site_Å": [2.342, 2.367, 2.395]}, "charge_-4": {"change_in_formation_energy_meV": [217, 0, -220], "mean_distance_from_an_empty_site_of_Hf_to_its_neighbours_Å": [2.352, 2.374, 2.398]}, "(-2/-4)_above_the_valence_band_eV": [2.013, 1.956, 1.904]}, "biaxial_strain_on_(0 0 1)": {"strain_%": [-2.0, -1.0, 0.0, 1.0, 2.0], "stress_GPa": [-10.21, -4.89, 0.0, 4.36, 8.01], "volume_change_per_unit_strain": 1.42, "band_gap_eV": [5.648, 5.638, 5.627, 5.625, 5.643], "rise_of_the_valence_top_beyond_its_mean_slope_meV": [0, -1, 0, -4, -19], "charge_-2": {"change_in_formation_energy_meV": [-143, -37, 0, -5, -28], "mean_distance_from_an_empty_site_of_Hf_to_its_neighbours_less_any_that_has_left_its_site_Å": [2.328, 2.346, 2.367, 2.391, 2.416]}, "charge_-4": {"change_in_formation_energy_meV": [175, 122, 0, -160, -323], "mean_distance_from_an_empty_site_of_Hf_to_its_neighbours_Å": [2.337, 2.355, 2.374, 2.395, 2.417]}, "(-2/-4)_above_the_valence_band_eV": [2.115, 2.036, 1.956, 1.878, 1.809]}, "uniaxial_stress_along_[1 0 0]": {"strain_%": [-1.0, 0.0, 1.0], "stress_GPa": [-3.24, 0.0, 2.98], "volume_change_per_unit_strain": 0.55, "band_gap_eV": [5.607, 5.627, 5.648], "charge_-2": {"change_in_formation_energy_meV": [-93, 0, 77], "mean_distance_from_an_empty_site_of_Hf_to_its_neighbours_less_any_that_has_left_its_site_Å": [2.357, 2.367, 2.378]}, "charge_-4": {"change_in_formation_energy_meV": [-42, 0, 24], "mean_distance_from_an_empty_site_of_Hf_to_its_neighbours_Å": [2.366, 2.374, 2.383]}, "(-2/-4)_above_the_valence_band_eV": [1.981, 1.956, 1.929]}}, "run_times": ["HSE06 relaxation and search for lower states of the perfect supercell, in the DFT code (144 atoms): 38 s on one H100.", "HSE06 relaxation and search for lower states, in the DFT code, 2 runs (143 atoms): 38 to 40 s each on one H200.", "HSE06 relaxations and searches for lower states under strain of the perfect supercell, in the DFT code, 2 runs (144 atoms): 71 to 140 s each on one H200.", "HSE06 relaxations and searches for lower states under strain of the perfect supercell, in the DFT code (144 atoms): 72 s on one H100.", "HSE06 relaxations and searches for lower states under strain, in the DFT code (143 atoms): 290 s on one H100.", "HSE06 relaxations and searches for lower states under strain, in the DFT code (143 atoms): 279 s on one H200.", "DD-r²SCAN relaxation and search for lower states of the perfect supercell, in the DFT code (144 atoms): 51 s on one H100.", "DD-r²SCAN relaxation and search for lower states, in the DFT code, 2 runs (143 atoms): 49 to 55 s each on one H200.", "r²SCAN relaxation and search for lower states of the perfect supercell, in the DFT code (144 atoms): 185 s on 8 vCPUs (AMD EPYC).", "r²SCAN relaxation and search for lower states, in the DFT code, 2 runs (143 atoms): 251 to 262 s each on 8 vCPUs (AMD EPYC)."]}